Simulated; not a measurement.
{"what": "One C atom of 25 eV hits bare monoclinic HfO₂(-111), along the normal, as an ion from a plasma would", "aimed_at": "a point 0.1 Å from the highest Hf atom", "series": "Other records change one of the energy, the projectile, the angle, the aim and the surface.", "method": "Born–Oppenheimer dynamics on r²SCAN forces from plane-wave PAW DFT in VASP, at a cutoff of 400 eV, with the PAW files O_GW_new, Hf_sv_GW and C_GW_new, the Γ point, Gaussian smearing of 0.08 eV and no dipole correction. Our script moved the atoms by velocity Verlet, with a varying time step. The slab was relaxed in r²SCAN, to forces of 0.03 eV/Å, and starts at rest, with no thermal or zero-point motion. The C arrives as a neutral atom with 25 eV far from the surface, and stands for an ion that has been neutralised on its way in. It starts spin-polarised, and the total spin is free to change. A lower spin is tried as it nears an atom, and is taken once it's the lower state, with the difference going into the projectile's motion. The atoms at the slab's back are on weak springs, with friction and a mass of at least 16 daltons, so that they take up the shock as a deep solid would. Atoms over 4.6 Å to the side of the first contact have a weaker friction, which takes up what would have spread sideways, unless the projectile has touched them or they're off their sites. Spin-polarised states are tried as atoms come loose. They're also tried every 70 steps while a bond is broken. If a trial's state is lower, and the atom or group that gains the moment is loose, that gets the difference back as motion, having been pulled back by too high a state. Otherwise the difference is lost. Whatever comes clear of the slab is taken out of the cell, and its energy is corrected for the rest of its way by calculating it and the slab apart. The run ends 60 fs after the last atom had 1 eV or was on its way out, or at a limit of time or steps. It goes on for up to 510 fs after the hardest collision while a halogen, or a projectile heavier than He, is driven in and most of the energy is potential, since it may then rebound. If a bond has changed, an atom other than H is over 2 Å from its place, or the slab has gained or lost an atom, it's then relaxed with its back held, which is a sudden quench.", "surface": "The slab was cut from the bulk crystal, with 3 trilayers, of which the lowest is held. Its back is bare and relaxed. For this impact it was thickened by 3.2 Å of its crystal. The cell is Hf₄₈O₉₆, over 131 Å², and 12.0 Å thick. Here only 27 atoms count as its back, and the rest are free.", "known_errors": "This is one trajectory, and no yield or mean. The first collision changes smoothly with the aim and the energy, but what leaves and what damage stays can change wholly with a shift of a few tenths of an Å, as a real surface's vibrations would bring. The surface is undamaged, where one under a plasma is soon disordered. The electrons stay in their ground state, so an ion's neutralisation energy and any heating of the electrons are left out. Along the part of its path that lies no more than 1 Å outside the slab, Lindhard and Scharff's formula puts the projectile's loss to them at 0.8 eV (3% of its energy), which is only a rough guide for so slow an atom, and ignores the slab's gap, which should lessen it. A real atom needs spin–orbit coupling to change its total spin, and so may well keep it through a collision in which this one loses it. The usual cells' sizes and frictions were tested with the learned potential NEP89 and a ZBL repulsion, on 780 impacts of Ar at 25 to 75 eV on 13 surfaces, against cells of about 800 to 1,500 atoms, which for the amorphous ones were wider but no deeper. The projectile's fate was the same in 97%, and the energy that it kept differed by a mean 0.4% of the impact's. Where either cell lost an atom off its top, both lost as many in about 70%. The counts of broken bonds differed by 28% of their mean. This sort of impact hasn't been checked against measurements.", "depths": "Depths count down from the host's top, which is the highest atom of its own elements in the slab at rest, outside any loose molecule, and are negative above that. Bonds are judged by distance.", "first_atoms_near_the_line_of_flight_in_r²SCAN": [{"atom": "O", "depth_Å": 0.0, "off_the_line_by_Å": 1.69, "bonded_to": "2 Hf", "its_shortest_bond_Å": 1.97, "Bader_charge_e": -1.19}, {"atom": "Hf", "depth_Å": 0.9, "off_the_line_by_Å": 0.1, "bonded_to": "6 O", "its_shortest_bond_Å": 1.97, "Bader_charge_e": 2.62}, {"atom": "O", "depth_Å": 2.5, "off_the_line_by_Å": 1.15, "bonded_to": "3 Hf", "its_shortest_bond_Å": 2.0, "Bader_charge_e": -1.28}, {"atom": "O", "depth_Å": 2.18, "off_the_line_by_Å": 1.94, "bonded_to": "4 Hf", "its_shortest_bond_Å": 2.11, "Bader_charge_e": -1.36}], "the_hardest_collision": {"about": "The step with the greatest force on the projectile, before anything had left. Its potential energy counts from the slab at rest and the projectile far away, and is a single point in each method on r²SCAN's structures.", "fs": 17.0, "depth_Å": -0.26, "nearest_atom": "Hf", "distance_Å": 1.2, "r²SCAN_force_eV_per_Å": 86.8, "the_projectile's_kinetic_energy_eV": 1.11, "potential_energy_eV": {"r²SCAN": 22.13, "r²SCAN+rVV10": 22.03, "PBEsol": 21.07, "RPBE": 22.56}, "the_methods'_spread": "1.49 eV, which is 6% of the impact's energy"}, "afterwards": {"about": "The slab was relaxed in r²SCAN to forces of 0.06 eV/Å, which can leave a few tenths of an eV of strain. The lasting energy is that of this slab, and of each atom or group that was taken out, relaxed and at rest, over the untouched slab's and the free projectile's. The other methods' are single points on r²SCAN's structures.", "lasting_energy_eV (negative is downhill)": {"r²SCAN": 0.11, "r²SCAN+rVV10": 0.14, "PBEsol": 0.1, "RPBE": -0.04}, "methods_on_its_sign": "too near zero to tell"}, "tests": [{"test": "The whole impact again in PBEsol, on the slab relaxed in that at the same lattice", "outcome": "The C is reflected, and keeps 16.14 eV (64.5% of its energy). Nothing else leaves within 165 fs. No bond is left broken or new.", "the_projectile's_greatest_depth_Å": -0.25, "the_fastest_recoil_eV": 5.78}, {"test": "The whole impact again in RPBE, on the slab relaxed in that at the same lattice", "outcome": "The C is reflected, and keeps 16.38 eV (65.5% of its energy). Nothing else leaves within 164 fs. Once relaxed, the slab's remaining atoms are within 0.3 Å of their places, and no bond between them is broken or new.", "the_projectile's_greatest_depth_Å": -0.24, "the_fastest_recoil_eV": 5.6}], "starting_structure": {"about": "36 atoms at and beneath the first contact, relaxed in r²SCAN. All places are in Cartesian Å, with x and y from the aim, and z from the host's top. The line of flight crosses x = y = 0 at z = -0.90.", "cell": [[11.87, 0.0, 0.0], [-4.945, 11.033, 0.0], [0.0, 0.0, 26.0]], "r²SCAN_gap_on_these_k-points_eV": 4.42, "atoms": ["O 1.43 -0.90 0.00", "O -4.18 2.77 0.00", "O -1.24 1.86 -0.44", "O 4.37 -1.82 -0.44", "O -1.31 -1.90 -0.56", "O 4.96 1.78 -0.56", "Hf -0.09 -0.03 -0.90", "O 1.19 1.65 -0.96", "O 1.32 -3.39 -1.17", "O -4.29 0.29 -1.17", "O 1.98 3.97 -1.17", "Hf -0.04 3.39 -1.18", "Hf -0.70 -3.96 -1.18", "Hf 2.52 -1.72 -1.43", "Hf -3.09 1.96 -1.43", "Hf -3.16 -1.50 -1.48", "Hf 3.10 2.18 -1.48", "O 3.52 0.17 -1.97", "O -2.08 3.85 -1.97", "O -2.74 -3.51 -1.97", "O -1.94 0.07 -2.18", "O 3.67 -3.60 -2.18", "O 0.83 -0.79 -2.50", "O 0.01 3.03 -3.14", "O -0.65 -4.32 -3.14", "O 2.71 2.11 -3.54", "O -3.55 -1.57 -3.54", "O 2.85 -1.68 -3.76", "O -2.75 2.00 -3.76", "Hf 3.87 0.24 -4.08", "O -1.13 -1.82 -4.22", "Hf -2.24 0.02 -4.30", "Hf 0.82 -1.23 -4.49", "O -0.31 0.59 -4.62", "Hf 0.96 2.17 -4.77", "O 2.11 0.34 -5.28"]}, "run_times": ["r²SCAN relaxation in VASP (144 atoms): 2,528 s on 32 vCPUs (Intel Xeon).", "single points of a free atom or molecule in VASP, in several spin states (r²SCAN) (1 atoms): 41 s on 16 vCPUs (Intel Xeon).", "a leg of a r²SCAN trajectory in VASP, 4 runs (145 atoms): 6,408 to 7,743 s each on 32 vCPUs (AMD EPYC).", "single points in VASP (r²SCAN, r²SCAN+rVV10, PBEsol, RPBE), 3 runs (144 to 145 atoms): 576 to 798 s each on 32 vCPUs (AMD EPYC, Intel Xeon).", "single points of a free atom or molecule in VASP, in several spin states (r²SCAN, r²SCAN+rVV10, PBEsol, RPBE) (1 atoms): 68 s on 16 vCPUs (Intel Xeon).", "r²SCAN relaxation in VASP, after an impact (144 atoms): 1,845 s on 32 vCPUs (AMD EPYC).", "r²SCAN single point in VASP, with Bader's charges by critic2 (144 atoms): 340 s on 32 vCPUs (Intel Xeon).", "PBEsol relaxation in VASP (144 atoms): 1,240 s on 32 vCPUs (AMD EPYC).", "single points of a free atom or molecule in VASP, in several spin states (PBEsol) (1 atoms): 18 s on 16 vCPUs (Intel Xeon).", "a leg of a PBEsol trajectory in VASP, 3 runs (145 atoms): 7,166 to 7,260 s each on 32 vCPUs (AMD EPYC).", "PBEsol relaxation in VASP, after an impact (144 atoms): 1,056 s on 32 vCPUs (AMD EPYC).", "RPBE relaxation in VASP (144 atoms): 2,009 s on 32 vCPUs (AMD EPYC).", "single points of a free atom or molecule in VASP, in several spin states (RPBE) (1 atoms): 27 s on 16 vCPUs (AMD EPYC).", "a leg of a RPBE trajectory in VASP, 3 runs (145 atoms): 7,216 to 7,255 s each on 32 vCPUs (AMD EPYC).", "RPBE relaxation in VASP, after an impact (144 atoms): 1,582 s on 32 vCPUs (AMD EPYC)."]}